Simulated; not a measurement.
{"formula": "CeCm4O10", "space_group": "I4/mmm", "property": "orbital make-up of the electronic states", "method": {"name": "r²SCAN, with Löwdin's projections of the states", "program": "our DFT code", "known_error": "In our tests on 61 crystals, our DFT code and VASP agreed within 0.05 eV on a centre and 1 point on a share nine times in ten, but another choice of orbitals often changes a share by 10 to 60% of itself, and typically moves a centre by 0.1 eV, or by 0.3 for an early metal's d and 0.7 for a metal's p."}, "notes": ["Our DFT code projects the states on free atoms' orbitals, made orthogonal by Löwdin's method, and our own script averages over energy, so counts and shares are approximate.", "A shell's centre is the mean energy of the middle 80% of its filled states, over all its element's atoms, and its marks are the means around their 10% and 90% points. Its count includes its share of the bonds, so a formally empty shell has one too.", "What a shell has below the lowest energy that is counted, as in the 2s bands of N, O and F, is left out, so its count can be short.", "Energies are from the Fermi level, and states are counted down to −12 eV. A shell may have gaps between its marks, so its centre is a mean and needn't be a level. Weight in a distant band can pull a mark far out, and the centre too.", "In reality the 5f states of Cm are much changed by spin–orbit coupling and by correlation, which are left out, so their figures are only a rough guide.", "Densities of states are of both spins, and are converged to about 5%, except beside narrow peaks and in dips. Those at the Fermi level are averaged over about 0.1 eV, so beside a steep edge they take in its tail.", "The rest of the states lies in shells that aren't named, such as most elements' outer s, or in no orbital, as between the atoms. Most metals' empty p shells aren't projected on, so their neighbours' counts and shares take in part of that weight.", "The d shells of Ce and Cm are wide enough to take in part of the neighbours' states, so their weight in the filled states and at the Fermi level can be too high.", "These states are calculated without spin–orbit coupling, which would split Ce 4f.", "The remaining notes are on the crystal's structure and ground state.", "Nearly all the compounds of Cm from which the hull is built are copies of like elements' compounds, so a missing competing phase is likelier than usual.", "r²SCAN leaves the 4f electron of trivalent Ce at the Fermi level, which can make an insulator a metal. A partly filled 4f shell has several states in r²SCAN, and a calculation can end in one that is up to 0.1 eV per atom above the lowest.", "A partly filled 5f shell has several states in r²SCAN, and a calculation can end in one that is up to 0.1 eV per atom above the lowest, with another gap and another ranking of the magnetic orders.", "The ground state's moments on curium are the spins alone, without the orbital moments that spin–orbit coupling brings. The real moments on curium, and their order, may be quite different, or they may vanish.", "r²SCAN can choose the wrong magnetic order in a metal."], "caution": "The crystal's structure or ground state is in some doubt; see the notes after the results.", "structure": {"cell": {"a": 3.835, "c": 27.079}, "sites": [["Ce", "2a", 0, 0, 0], ["Cm", "4e", 0, 0, 0.2], ["Cm", "4e", 0, 0, 0.4004], ["O", "4d", 0, 0.5, 0.25], ["O", "8g", 0, 0.5, 0.0502], ["O", "8g", 0, 0.5, 0.1503]], "relaxed_in": "r²SCAN", "starting_structure": "a guess, made by putting other elements into another crystal's structure, with its cell estimated from like compounds, by learned potentials and a fit to DFT's volumes"}, "values": {"filled_shells": {"Ce 5d": {"electrons_per_atom": 1.3, "centre_eV": -3.45, "lower_mark_eV": -4.4, "upper_mark_eV": -1.7}, "Ce 4f": {"electrons_per_atom": 0.9, "centre_eV": -1.77, "lower_mark_eV": -3.2, "upper_mark_eV": -0.6}, "Cm 6d": {"electrons_per_atom": 1.3, "centre_eV": -3.5, "lower_mark_eV": -4.5, "upper_mark_eV": -1.7}, "Cm 5f": {"electrons_per_atom": 6.8, "centre_eV": -1.95, "lower_mark_eV": -3.2, "upper_mark_eV": -0.7}, "O 2p": {"electrons_per_atom": 4.7, "centre_eV": -2.66, "lower_mark_eV": -4.2, "upper_mark_eV": -0.9}}, "states_at_the_fermi_level_per_eV_per_atom": 0.47, "mean_states_per_eV_per_atom_in_ranges_from_the_fermi_level": {"−1.5 to 0 eV": 0.78, "−0.3 to 0 eV": 0.52, "0 to 0.3 eV": 0.46, "0 to 1.5 eV": 0.18}, "shares_at_the_fermi_level_percent": {"O 2p": 53, "Cm 5f": 41, "Cm 6d": 2, "Ce 4f": 1, "the rest": 3}, "states_at_the_fermi_level_per_eV_per_atom_of_its_element": {"Ce 5d": 0.02, "Ce 4f": 0.075, "Cm 6d": 0.029, "Cm 5f": 0.72, "O 2p": 0.37}}, "ground_state": {"method": "r²SCAN", "program": "our DFT code", "energy_above_hull_meV_per_atom": 4, "magnetic_order": "ferromagnetic", "kind_of_order_is_decided_in_this_method": false}, "notes_on_the_results": {"notes": ["Within 1.5 eV of the Fermi level the density of states, per eV and atom and averaged over about 0.1 eV, is highest (1.78) at the lower end of that range. Unaveraged, it is under 0.002, as in a gap or a very light band, from about +1.12 to +1.57 eV.", "The remaining notes are on the crystal's structure and ground state.", "The magnetic order is undecided, since the lowest states are too close to rank with confidence.", "r²SCAN puts the filled 5f levels of curium too high and the empty ones too low, which can close a gap, and then makes its magnetic order unreliable. Such salts are usually insulators, so the real crystal may well have a gap."]}, "run_times": {"this_property": ["Our DFT code, r²SCAN single point with density of states (15 atoms, 9×9×9 k-mesh, 17×17×17 k-mesh for the density of states, spin-polarised): 2.8 min on 16 vCPUs (Intel Xeon)."]}}